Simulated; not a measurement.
{"reaction": "Si(CH3)3(N(CH3)2) + HCl → SiCl(CH3)3 + HN(CH3)2", "what": "Protolysis in the gas: the Cl of HCl takes the place of N(CH3)2 on Si, and that leaves with its H.", "about": "One reaction of two uncharged molecules in the gas. The first is a precursor for atomic layer or chemical vapour deposition, a fragment of one or the product of its earlier exchanges, and the other a co-reactant, etchant, by-product or radical that it may meet. Such reactions run where doses overlap, and are only analogues of those on a surface. The reaction was listed by rule, so the same pair may react faster in another way, and its molecules may never have been made. Each is taken as a monomer, though some, such as BH3 and many of Al's, dimerise. Formulas show which atoms are joined, and no multiple bonds.", "method": {"program": "PySCF 2.15.1, in Gaussian basis sets with density fitting. Elements beyond Kr have scalar-relativistic core potentials, and lighter ones no relativity.", "search": "The learned potential OrbMol-v2 searched each molecule's shapes, conformers and spins. It sought the path from random guesses with the bonds half made, and by drawing the free molecules together, and followed each saddle down on both sides. Isomers of one complex are taken to interconvert freely.", "structures": "The lowest few forms of each molecule and the lowest path's saddles were relaxed in ωB97X-D3(BJ), in def2-TZVP with def2-SVP on C and H. So were that path's intermediates, and the reactants' complex and the deepest one where the potential binds them by over 34 kJ/mol, in one whole spin. That functional also gave the harmonic vibrations (by finite differences), the dipoles, the Mayer bond orders and the Hirshfeld charges, whose free atoms are spherical, spin-restricted Hartree–Fock ones.", "energies": "Single points on those structures in def2-TZVPD, with no counterpoise correction. ωB97M-V is the main method, and each molecule has the spin that is lowest in it. Open shells are unrestricted, and so is a singlet saddle, pair's complex or molecule with a partly filled d shell, where ωB97X-D3(BJ) finds that lower. Those states were tested for stability only in that functional, from which the others start. The d⁰ molecules of Cr, Ru and Os were tested too, unless a doubt says otherwise, but are taken as open shells only where all four functionals prefer that by 8 kJ/mol or more, since exact exchange favours it. Other singlet molecules are restricted and untested. r²SCAN has no exact exchange, and usually puts barriers too low. Spin–orbit coupling is left out, but for the levels of free O, OH and halogen atoms, which are from separate first-order PBE0 runs in our DFT code.", "CCSD(T)": "On restricted Hartree–Fock orbitals with a frozen core, in def2-TZVPP, plus MP2's change on going to def2-QZVPP. It isn't extrapolated to a complete basis. Transition metals' outer s and p shells, and the d shells of Ga to Br and In to I, are correlated in these valence bases with no counterpoise correction, which overbinds their saddles and complexes (by up to 26 kJ/mol, or 39%, in a few tests in MP2).", "thermal_terms": "Ideal gases at 1 bar, of rigid rotors with unscaled harmonic vibrations, each in one conformer. The entropy of modes under about 100 cm⁻¹ is damped by Grimme's formula. All the methods share these terms.", "rates": "Transition-state theory from the free reactants over each saddle, with Eckart's tunnelling. That is in series with their meeting, as hard spheres 5 Å across, and with the products' parting, by detailed balance with such a meeting (or for a single product, with its falling apart at kT/h). They're forward rates, in the limit of high pressure, with any complex in a steady state. An error of 10 kJ/mol changes one eightfold at 300 °C. The shared entropies' error can be tenfold too, and isn't in the spread."}, "known_errors": ["Against measurements on small molecules, ωB97M-V missed three of our five marks. Its reaction enthalpies are off by 7 kJ/mol on average (8%) in 27 cases with no transition metal, which passed, and by 20 (24%) in 14 with one, which missed. Its 16 rates of abstraction are off threefold on average, which passed. Its 12 other rates are off twentyfold, and their changes between like cases by 106%, which missed. The worst are its only two of transition metals: Ti(NMe2)4 with NH3 is ten million times too slow, for no known reason, and Fe(CO)4 with H2, which changes spin, 20,000 times too fast. Its 20 activation energies are off by 7 kJ/mol (42%), which missed. In that order CCSD(T), which lacks that Ti case, is off by 6%, 16%, elevenfold, eightfold and 21%. Four more cases have no calculated rate. Nearly all the rates are of silanes and germanes, and none is of Mo, W, Ru, Rh or Ir, nor of an exchange between centres, a silylation, an addition to an oxo or a transfer of O.", "In 47 random cases with a rate, most of them small, a separate search from other random starts gave one over ten times higher in 1 (2%), by 300,000 times, and over ten times lower in 2.", "DFT refines only the potential's lowest saddle for a stage, unless that fails. "], "molecules": {"Si(CH3)3(N(CH3)2)": {"spin": "singlet", "reacting_bonds": ["Si–N 1.74 Å, order 1.07"], "charges_e": ["Si +0.41"], "dipole_D": 0.31, "symmetry_number": 1}, "HCl": {"spin": "singlet", "reacting_bonds": ["H–Cl 1.28 Å, order 0.99"], "dipole_D": 1.26, "symmetry_number": 1}, "SiCl(CH3)3": {"spin": "singlet", "reacting_bonds": ["Si–Cl 2.08 Å, order 1.09"], "charges_e": ["Si +0.39"], "dipole_D": 2.32, "symmetry_number": 3}, "HN(CH3)2": {"spin": "singlet", "reacting_bonds": ["H–N 1.01 Å, order 0.98"], "dipole_D": 1.07, "symmetry_number": 1}}, "reaction_enthalpy_at_298_K_kJ_mol": {"ωB97M-V": -55.1, "PW6B95-D3(BJ)": -59.0, "PBE0-D3(BJ)": -59.0, "r²SCAN-D4": -59.0, "CCSD(T)": -51.6, "range": "7.4 kJ/mol, 13% of their mean size", "signs": "agree"}, "of_which_zero_point_kJ_mol": 12.9, "reaction_entropy_at_298_K_J_mol_K": 15.4, "ωB97M-V_reaction_free_energy_at_1_bar_kJ_mol": {"100 °C": -61.3, "200 °C": -63.2, "300 °C": -65.1, "400 °C": -66.9}, "paths": [{"whole_spin": "singlet", "tries": 128, "path": "The lowest found. A lower one may exist.", "stages": [{"saddle_between": "the reactants' complex and the products' complex, by descents on the potential, whose saddle is like this one", "imaginary_mode_cm-1": "109i", "enthalpy_over_the_free_reactants_at_298_K_kJ_mol": {"ωB97M-V": 8.9, "PW6B95-D3(BJ)": 7.9, "PBE0-D3(BJ)": 5.2, "r²SCAN-D4": 5.9, "CCSD(T)": 12.0, "range": "6.8 kJ/mol, of values near zero", "signs": "agree"}, "of_which_zero_point_kJ_mol": 24.2, "entropy_at_298_K_J_mol_K": -167.0, "parting": ["Si–N 2.07 Å, order 0.60", "H–Cl 2.20 Å, order 0.09"], "forming": ["Si–Cl 2.37 Å, order 0.71", "H–N 1.02 Å, order 0.91"], "charge_on_the_first_reactants_atoms_e": 0.18, "structure_Å": "C 0.00 0.00 0.00; H 0.02 0.69 -0.85; H -0.29 0.55 0.90; H -0.75 -0.78 -0.19; N 1.33 -0.60 0.18; C 1.40 -1.45 1.38; H 0.61 -2.22 1.36; H 1.27 -0.82 2.27; H 2.38 -1.94 1.41; Si 2.96 0.67 0.05; C 2.27 1.62 1.55; H 1.18 1.76 1.61; H 2.61 1.19 2.51; H 2.72 2.63 1.50; C 4.78 0.90 0.52; H 4.94 1.91 0.93; H 5.44 0.74 -0.34; H 5.07 0.18 1.30; C 2.49 1.59 -1.51; H 1.92 0.97 -2.21; H 1.92 2.51 -1.30; H 3.42 1.88 -2.03; Cl 3.70 -1.30 -1.04; H 1.54 -1.20 -0.62"}], "lowest_complexes_found": [{"what": "the reactants' complex", "enthalpy_over_the_free_reactants_at_298_K_kJ_mol": {"ωB97M-V": -49.8, "PW6B95-D3(BJ)": -46.1, "PBE0-D3(BJ)": -59.1, "r²SCAN-D4": -60.6, "range": "14.5 kJ/mol, 27% of their mean size", "signs": "agree"}, "entropy_at_298_K_J_mol_K": -146.8, "parting": ["Si–N 1.83 Å, order 0.83", "H–Cl 1.71 Å, order 0.52"], "forming": ["Si–Cl 3.67 Å, order 0.06", "H–N 1.14 Å, order 0.60"], "charge_on_the_first_reactants_atoms_e": 0.43}]}], "rates": {"°C": [100, 200, 300, 400], "log10_rate_constant_cm3_per_molecule_and_s": {"ωB97M-V": [-16.4, -15.9, -15.6, -15.4], "PW6B95-D3(BJ)": [-16.2, -15.8, -15.5, -15.3], "PBE0-D3(BJ)": [-15.8, -15.5, -15.3, -15.1], "r²SCAN-D4": [-15.9, -15.6, -15.3, -15.1], "CCSD(T)": [-16.8, -16.3, -15.9, -15.6], "range": [1.0, 0.8, 0.6, 0.5]}, "ωB97M-V_log10_chance_per_collision": [-7.0, -6.6, -6.3, -6.1], "ωB97M-V_limited_at_300_°C_by": "a saddle", "ωB97M-V_tunnelling_factor_at_the_highest_saddle": [1.0, 1.0, 1.0, 1.0]}, "doubts": ["Some of these results are doubtful; see the notes after them."], "notes_on_the_results": {"doubts": ["Its highest saddle lies below the free reactants in electronic energy, where transition-state theory overstates the rate. No barrier was sought on the way into the complex before it."]}, "run_times": ["search over shapes, conformers and spins, with the learned potential OrbMol-v2, 4 runs (2 to 22 atoms): 10 to 74 s each on 4 vCPUs (AMD EPYC).", "ωB97X-D3(BJ) relaxations and vibrations, and single points in four functionals, in PySCF, 2 runs (14 to 22 atoms): 279 to 660 s each on 8 vCPUs (AMD EPYC, Intel Xeon).", "ωB97X-D3(BJ) relaxations and vibrations, and single points in four functionals, in PySCF, 2 runs (2 to 10 atoms): 8 to 95 s each on 4 vCPUs (AMD EPYC).", "search for a reaction's path, with the learned potential OrbMol-v2, 2 runs (24 atoms): 779 to 878 s each on 16 vCPUs (AMD EPYC).", "ωB97X-D3(BJ) saddle search and vibrations, and single points in four functionals, in PySCF (24 atoms): 1,779 s on 8 vCPUs (AMD EPYC).", "ωB97X-D3(BJ) relaxation of a complex, its vibrations, and single points in four functionals, in PySCF (24 atoms): 1,834 s on 8 vCPUs (Intel Xeon).", "CCSD(T) in a triple-zeta basis, and MP2 in that and a quadruple-zeta one, in PySCF, 2 runs (22 to 24 atoms): 2,165 to 5,109 s each on 32 vCPUs (AMD EPYC).", "CCSD(T) in a triple-zeta basis, and MP2 in that and a quadruple-zeta one, in PySCF, 2 runs (2 to 10 atoms): 4 to 91 s each on 4 vCPUs (AMD EPYC).", "CCSD(T) in a triple-zeta basis, and MP2 in that and a quadruple-zeta one, in PySCF (14 atoms): 504 s on 16 vCPUs (AMD EPYC)."]}